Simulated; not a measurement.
{"formula": "Cm2WN4", "space_group": "Fddd", "property": "Bader charges", "method": {"name": "r²SCAN, with Bader's analysis of the density", "program": "our DFT code", "known_error": "In our tests on over 100 crystals, our DFT code's and VASP's mean charges of an element differed by 0.01 e in the median, and by about 0.3 e at most, in perchlorates, where our DFT code's match a calculation with all the electrons."}, "notes": ["A Bader charge is not an oxidation state: in a salt it's usually smaller, and in an alloy it also counts how the atoms share the space.", "Our own script averages the atoms' charges, and gives any maximum of the density on a bond between two like atoms of a non-metal or metalloid to those atoms.", "The values leave out spin–orbit coupling.", "The remaining notes are on the crystal's structure and ground state.", "Nearly all the compounds of Cm from which the hull is built are copies of like elements' compounds, so a missing competing phase is likelier than usual.", "The gap in r²SCAN is typically 20 to 30% too narrow, by our tests.", "With spin–orbit coupling a gap in r²SCAN is usually too narrow, so it needn't be nearer the real one than the gap without.", "r²SCAN can choose the wrong magnetic order, or give one to a crystal that really has none."], "structure": {"origin_choice": 2, "cell": {"a": 6.597, "b": 10.468, "c": 12.743}, "sites": [["Cm", "16f", 0.125, 0.435, 0.125], ["W", "8a", 0.125, 0.125, 0.125], ["N", "32h", 0.0357, 0.2594, 0.4492]], "relaxed_in": "r²SCAN", "starting_structure": "a guess, made by putting other elements into another crystal's structure, with its cell estimated from like compounds, by learned potentials and a fit to DFT's volumes"}, "values": {"mean_charges_e": {"Cm": 1.94, "W": 2.38, "N": -1.56}, "mean_basin_volumes_Å3": {"Cm": 18.5, "W": 12.2, "N": 15.2}}, "ground_state": {"method": "r²SCAN", "program": "our DFT code", "energy_above_hull_meV_per_atom": 0, "magnetic_order": "antiferromagnetic"}, "run_times": {"this_property": ["Our DFT code, r²SCAN single point with Bader charges (14 atoms, 192 k-points, spin-polarised): 34 s on 16 vCPUs (Intel Xeon)."]}}